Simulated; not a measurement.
{"series": "Reactions with Ga(CH3)3 in the gas: exchange of ligands, by its Ga–CH3, at a precursor's H", "what_changes": "the precursor, which may be a fragment of one or the product of its earlier exchanges, and may never have been made", "about": "These values are gathered from the members' own records, and the series may have further members that aren't given here. A pair of members is compared in the methods that have both. The methods disagree on it if two put it in opposite orders, each by more than any stated margin, and it's otherwise too close to tell if one is within that margin. Signs are counted likewise. A percentage is null where the mean size is within the margin. Agreement between methods doesn't show that they're right.", "quantities": [{"quantity": "the reaction's enthalpy at 298 K, in kJ/mol", "methods_and_checks": ["Single points in def2-TZVPD in PySCF, on ωB97X-D3(BJ) structures (or in a few cases ωB97X-V's) that the learned potential OrbMol-v2 proposed, with harmonic thermal terms. Each is one reaction of free molecules in the gas, which was listed by rule, and the pair may react faster in another way. Against measurements on small molecules, ωB97M-V missed three of our five marks. Its reaction enthalpies are off by 7 kJ/mol on average (8%) in 27 cases with no transition metal, which passed, and by 20 (24%) in 14 with one, which missed. Its 16 rates of abstraction are off threefold on average, which passed. Its 12 other rates are off twentyfold, and their changes between like cases by 106%, which missed. The worst are its only two of transition metals: Ti(NMe2)4 with NH3 is ten million times too slow, for no known reason, and Fe(CO)4 with H2, which changes spin, 20,000 times too fast. Its 20 activation energies are off by 7 kJ/mol (42%), which missed. In that order CCSD(T), which lacks that Ti case, is off by 6%, 16%, elevenfold, eightfold and 21%. Four more cases have no calculated rate. Nearly all the rates are of silanes and germanes, and none is of Mo, W, Ru, Rh or Ir, nor of an exchange between centres, a silylation, an addition to an oxo or a transfer of O."], "members": [{"member": "RhH(CO)4 + Ga(CH3)3 → Rh(CH3)(CO)4 + GaH(CH3)2", "note": "Its own record has doubts.", "ωB97M-V": 65.0, "PW6B95-D3(BJ)": 61.2, "PBE0-D3(BJ)": 63.8, "r²SCAN-D4": 60.4}, {"member": "SiH2I2 + Ga(CH3)3 → SiHI2CH3 + GaH(CH3)2", "ωB97M-V": -25.4, "PW6B95-D3(BJ)": -23.4, "PBE0-D3(BJ)": -25.1, "r²SCAN-D4": -24.3}, {"member": "SiH3N(CH3)2 + Ga(CH3)3 → SiH2(CH3)(N(CH3)2) + GaH(CH3)2", "ωB97M-V": -15.7, "PW6B95-D3(BJ)": -14.0, "PBE0-D3(BJ)": -15.5, "r²SCAN-D4": -15.2}, {"member": "SiHCl3 + Ga(CH3)3 → SiCl3CH3 + GaH(CH3)2", "ωB97M-V": -32.1, "PW6B95-D3(BJ)": -29.6, "PBE0-D3(BJ)": -31.7, "r²SCAN-D4": -31.5}], "agreement": {"margin": 4.0, "all methods": {"on_each_member's_sign": {"agree": 4, "disagree": 0}, "on_each_pair's_order": {"agree": 6, "disagree": 0}}, "PW6B95-D3(BJ) against ωB97M-V": {"on_each_member's_sign": {"agree": 4, "disagree": 0}, "on_each_pair's_order": {"agree": 6, "disagree": 0}, "mean_difference": 0.6, "mean_absolute_difference_as_percent_of_the_mean_size": 7.2, "mean_absolute_difference_in_changes_between_members_as_percent_of_their_mean_size": 6.4}, "PBE0-D3(BJ) against ωB97M-V": {"on_each_member's_sign": {"agree": 4, "disagree": 0}, "on_each_pair's_order": {"agree": 6, "disagree": 0}, "mean_difference": -0.075, "mean_absolute_difference_as_percent_of_the_mean_size": 1.5, "mean_absolute_difference_in_changes_between_members_as_percent_of_their_mean_size": 1.6}, "r²SCAN-D4 against ωB97M-V": {"on_each_member's_sign": {"agree": 4, "disagree": 0}, "on_each_pair's_order": {"agree": 6, "disagree": 0}, "mean_difference": -0.6, "mean_absolute_difference_as_percent_of_the_mean_size": 4.9, "mean_absolute_difference_in_changes_between_members_as_percent_of_their_mean_size": 5.7}}}, {"quantity": "the enthalpy of the fastest path's highest saddle over the free reactants at 298 K, in kJ/mol", "methods_and_checks": ["Single points in def2-TZVPD in PySCF, on ωB97X-D3(BJ) structures (or in a few cases ωB97X-V's) that the learned potential OrbMol-v2 proposed, with harmonic thermal terms. Each is one reaction of free molecules in the gas, which was listed by rule, and the pair may react faster in another way. Against measurements on small molecules, ωB97M-V missed three of our five marks. Its reaction enthalpies are off by 7 kJ/mol on average (8%) in 27 cases with no transition metal, which passed, and by 20 (24%) in 14 with one, which missed. Its 16 rates of abstraction are off threefold on average, which passed. Its 12 other rates are off twentyfold, and their changes between like cases by 106%, which missed. The worst are its only two of transition metals: Ti(NMe2)4 with NH3 is ten million times too slow, for no known reason, and Fe(CO)4 with H2, which changes spin, 20,000 times too fast. Its 20 activation energies are off by 7 kJ/mol (42%), which missed. In that order CCSD(T), which lacks that Ti case, is off by 6%, 16%, elevenfold, eightfold and 21%. Four more cases have no calculated rate. Nearly all the rates are of silanes and germanes, and none is of Mo, W, Ru, Rh or Ir, nor of an exchange between centres, a silylation, an addition to an oxo or a transfer of O."], "members": [{"member": "RhH(CO)4 + Ga(CH3)3 → Rh(CH3)(CO)4 + GaH(CH3)2", "note": "Its own record has doubts.", "ωB97M-V": 169.2, "PW6B95-D3(BJ)": 160.4, "PBE0-D3(BJ)": 170.8, "r²SCAN-D4": 169.8}, {"member": "SiH2I2 + Ga(CH3)3 → SiHI2CH3 + GaH(CH3)2", "ωB97M-V": 83.5, "PW6B95-D3(BJ)": 74.1, "PBE0-D3(BJ)": 66.7, "r²SCAN-D4": 68.4}, {"member": "SiH3N(CH3)2 + Ga(CH3)3 → SiH2(CH3)(N(CH3)2) + GaH(CH3)2", "ωB97M-V": 75.9, "PW6B95-D3(BJ)": 68.5, "PBE0-D3(BJ)": 61.9, "r²SCAN-D4": 60.0}, {"member": "SiHCl3 + Ga(CH3)3 → SiCl3CH3 + GaH(CH3)2", "ωB97M-V": 94.1, "PW6B95-D3(BJ)": 85.5, "PBE0-D3(BJ)": 79.7, "r²SCAN-D4": 81.3}], "agreement": {"margin": 4.0, "all methods": {"on_each_member's_sign": {"agree": 4, "disagree": 0}, "on_each_pair's_order": {"agree": 6, "disagree": 0}}, "PW6B95-D3(BJ) against ωB97M-V": {"on_each_member's_sign": {"agree": 4, "disagree": 0}, "on_each_pair's_order": {"agree": 6, "disagree": 0}, "mean_difference": -8.55, "mean_absolute_difference_as_percent_of_the_mean_size": 8.1, "mean_absolute_difference_in_changes_between_members_as_percent_of_their_mean_size": 2.1}, "PBE0-D3(BJ) against ωB97M-V": {"on_each_member's_sign": {"agree": 4, "disagree": 0}, "on_each_pair's_order": {"agree": 6, "disagree": 0}, "mean_difference": -10.9, "mean_absolute_difference_as_percent_of_the_mean_size": 11.1, "mean_absolute_difference_in_changes_between_members_as_percent_of_their_mean_size": 19.1}, "r²SCAN-D4 against ωB97M-V": {"on_each_member's_sign": {"agree": 4, "disagree": 0}, "on_each_pair's_order": {"agree": 6, "disagree": 0}, "mean_difference": -10.8, "mean_absolute_difference_as_percent_of_the_mean_size": 10.5, "mean_absolute_difference_in_changes_between_members_as_percent_of_their_mean_size": 17.8}}}]}